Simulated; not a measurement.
{"series": "Adsorption of N on bare TiO₂ and SrTiO₃", "what_changes": "the form and face", "about": "These values are gathered from the members' own records, and the series may have further members that aren't given here. A pair of members is compared in the methods that have both. The methods disagree on it if two put it in opposite orders, each by more than any stated margin, and it's otherwise too close to tell if one is within that margin. Signs are counted likewise. A percentage is null where the mean size is within the margin. Agreement between methods doesn't show that they're right.", "quantities": [{"quantity": "adsorption energy, in eV", "methods_and_checks": ["Plane-wave PAW DFT, with one adsorbate in a periodic slab's cell. A learned potential proposed the poses, r²SCAN+rVV10 relaxed the best, and the other functionals took its lowest structure, which they relaxed again on metals and left as it was elsewhere, so another form may be lower in them. Each value is for the lowest structure found in which the adsorbate stays whole, counted from the clean slab and the free adsorbate, and is negative for binding. A member that reacted in every start, or in effect in its lowest structure, is missing. Reactions weren't searched for and no barrier was calculated, so a member with no remark on a lower product may be only metastable too. Members can also differ in their cell, as each one's coverage shows, and unlike surfaces in their slab's thickness and in how fully they're ended."], "members": [{"member": "bare rutile TiO₂(110)", "note": "0.9 per nm²; N bonded to the surface's Ti at 2.10 Å; the search also met a lower product of a reaction, at -1.34 eV in r²SCAN+rVV10; its class is unchecked against measurements", "r²SCAN+rVV10": -1.2, "rev-vdW-DF2": -1.52, "RPBE-D3": -1.17, "HSE06-D3": -1.18, "ωB97M-V": -0.93}, {"member": "bare anatase TiO₂(101)", "note": "0.9 per nm²; N bonded to the surface's Ti at 1.96 Å; its class is unchecked against measurements", "r²SCAN+rVV10": -1.66, "rev-vdW-DF2": -2.01, "RPBE-D3": -1.83, "HSE06-D3": -1.68, "ωB97M-V": -1.36}, {"member": "bare anatase TiO₂(001)", "note": "0.8 per nm²; N bonded to the surface's Ti at 1.87 Å, with 1 Ti–O bond of the slab opened; counted from a metastable form of the clean slab; its class is unchecked against measurements", "r²SCAN+rVV10": -2.86, "rev-vdW-DF2": -3.21, "RPBE-D3": -2.95, "HSE06-D3": -2.92, "ωB97M-V": -2.52}, {"member": "bare tetragonal SrTiO₃(001), TiO₂-ended", "note": "0.8 per nm²; N bonded to the surface's Ti at 2.09 Å, with 2 Sr–O and 1 Ti–O bonds of the slab opened; its class is unchecked against measurements", "r²SCAN+rVV10": -2.46, "rev-vdW-DF2": -2.81, "RPBE-D3": -2.64, "HSE06-D3": -2.57, "ωB97M-V": -2.27}, {"member": "bare tetragonal SrTiO₃(001), SrO-ended", "note": "0.8 per nm²; N bonded to the surface's Ti at 2.23 Å, with 1 Ti–O and 2 Sr–O bonds of the slab opened; its class is unchecked against measurements", "r²SCAN+rVV10": -2.21, "rev-vdW-DF2": -2.58, "RPBE-D3": -2.46, "HSE06-D3": -2.32, "ωB97M-V": -2.12}], "agreement": {"margin": 0.05, "all methods": {"on_each_member's_sign": {"agree": 5, "disagree": 0}, "on_each_pair's_order": {"agree": 10, "disagree": 0}}, "rev-vdW-DF2 against r²SCAN+rVV10": {"on_each_member's_sign": {"agree": 5, "disagree": 0}, "on_each_pair's_order": {"agree": 10, "disagree": 0}, "mean_difference": -0.348, "mean_absolute_difference_as_percent_of_the_mean_size": 16.7, "mean_absolute_difference_in_changes_between_members_as_percent_of_their_mean_size": 2.4}, "RPBE-D3 against r²SCAN+rVV10": {"on_each_member's_sign": {"agree": 5, "disagree": 0}, "on_each_pair's_order": {"agree": 10, "disagree": 0}, "mean_difference": -0.132, "mean_absolute_difference_as_percent_of_the_mean_size": 6.9, "mean_absolute_difference_in_changes_between_members_as_percent_of_their_mean_size": 15.8}, "HSE06-D3 against r²SCAN+rVV10": {"on_each_member's_sign": {"agree": 5, "disagree": 0}, "on_each_pair's_order": {"agree": 10, "disagree": 0}, "mean_difference": -0.056, "mean_absolute_difference_as_percent_of_the_mean_size": 3.1, "mean_absolute_difference_in_changes_between_members_as_percent_of_their_mean_size": 8.5}, "ωB97M-V against r²SCAN+rVV10": {"on_each_member's_sign": {"agree": 5, "disagree": 0}, "on_each_pair's_order": {"agree": 10, "disagree": 0}, "mean_difference": 0.238, "mean_absolute_difference_as_percent_of_the_mean_size": 11.5, "mean_absolute_difference_in_changes_between_members_as_percent_of_their_mean_size": 14.8}}}]}